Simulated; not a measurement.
{"formula": "Al3AsTe3", "space_group": "Cm", "property": "orbital make-up of the electronic states", "method": {"name": "r²SCAN+rVV10, with Löwdin's projections of the states", "program": "our DFT code", "known_error": "In our tests on 61 crystals, our DFT code and VASP agreed within 0.05 eV on a centre and 1 point on a share nine times in ten, but another choice of orbitals often changes a share by 10 to 60% of itself, and typically moves a centre by 0.1 eV, or by 0.3 for an early metal's d and 0.7 for a metal's p."}, "notes": ["Our DFT code projects the states on free atoms' orbitals, made orthogonal by Löwdin's method, and our own script averages over energy, so counts and shares are approximate.", "A shell's centre is the mean energy of the middle 80% of its filled states, over all its element's atoms, and its marks are the means around their 10% and 90% points. Its count includes its share of the bonds, so a formally empty shell has one too.", "Energies are from the valence-band top, and states are counted down to −17 eV. A shell may have gaps between its marks, so its centre is a mean and needn't be a level. Weight in a distant band can pull a mark far out, and the centre too.", "The shares of the highest filled and the lowest empty state are means over any states that are degenerate with them. Those within 0.3 eV can differ, since a flatter band nearby can outweigh that state.", "The rest of the states lies in shells that aren't named, such as most elements' outer s, or in no orbital, as between the atoms.", "These states are calculated without spin–orbit coupling, which would split Te 5p.", "The remaining notes are on the crystal's structure and ground state.", "Without spin–orbit coupling, a narrow gap in r²SCAN+rVV10 of a compound of Sb, Te, Hg or Tl can be too wide as well as too narrow."], "values": {"filled_shells": {"Al 3p": {"electrons_per_atom": 1.8, "centre_eV": null, "lower_mark_eV": null, "upper_mark_eV": -2.2}, "As 4s": {"electrons_per_atom": 1.5, "centre_eV": -11.83, "lower_mark_eV": -12.6, "upper_mark_eV": -8.6}, "As 4p": {"electrons_per_atom": 3.9, "centre_eV": -3.7, "lower_mark_eV": -6.3, "upper_mark_eV": -2.0}, "Te 5s": {"electrons_per_atom": 1.7, "centre_eV": -11.57, "lower_mark_eV": -12.6, "upper_mark_eV": -6.9}, "Te 5p": {"electrons_per_atom": 4.4, "centre_eV": -3.11, "lower_mark_eV": -5.9, "upper_mark_eV": -1.1}}, "shares_within_0.3_eV_of_the_valence_band_top_percent": {"Te 5p": 89, "Al 3p": 4, "As 4p": 4, "the rest": 2}, "shares_within_0.3_eV_of_the_conduction_band_bottom_percent": {"Al 3p": 47, "Te 5p": 12, "Te 5s": 7, "As 4s": 5, "As 4p": 3, "the rest": 26}, "shares_of_the_highest_filled_state_percent": {"Te 5p": 90, "As 4p": 4, "Al 3p": 3, "the rest": 2}, "shares_of_the_lowest_empty_state_percent": {"Al 3p": 46, "Te 5p": 12, "Te 5s": 7, "As 4s": 6, "As 4p": 2, "the rest": 27}}, "structure": {"cell": {"a": 13.712, "b": 4.106, "c": 7.215, "beta": 99.01}, "sites": [["Al", "2a", 0, 0, 0], ["Al", "2a", 0.2459, 0, 0.7811], ["Al", "2a", 0.4973, 0, 0.5325], ["As", "2a", 0.4299, 0, 0.8302], ["Te", "2a", 0.1869, 0, 0.0964], ["Te", "2a", 0.6904, 0, 0.554], ["Te", "2a", 0.9228, 0, 0.3243]], "relaxed_in": "r²SCAN+rVV10", "starting_structure": "a guess, made by putting other elements into a known structure and scaling its cell"}, "ground_state": {"method": "r²SCAN+rVV10", "program": "our DFT code", "energy_above_hull_meV_per_atom": 23, "magnetic_order": "none"}, "notes_on_the_results": {"notes": ["Part of Al 3p lies far down, among the s bands, which pull its lower mark down to −12.0 eV, and can pull its centre too, which comes out at −5.42 eV, so neither is given as a value.", "The remaining notes are on the crystal's structure and ground state.", "Another structure of this formula, one built by analogy in space group Pmn2_1, lies 7 meV per atom below the crystal."]}, "run_times": {"this_property": ["Our DFT code, r²SCAN+rVV10 single point with density of states (7 atoms, 256 k-points, 1,568-point k-mesh for the density of states): 39 s on 16 vCPUs (AMD EPYC)."]}}